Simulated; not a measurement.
{"series": "Reactions of GaH(C2H5)2 in the gas: exchange at Ga–C2H5", "what_changes": "the other molecule", "about": "These values are gathered from the members' own records, and the series may have further members that aren't given here. A pair of members is compared in the methods that have both. The methods disagree on it if two put it in opposite orders, each by more than any stated margin, and it's otherwise too close to tell if one is within that margin. Signs are counted likewise. A percentage is null where the mean size is within the margin. Agreement between methods doesn't show that they're right.", "quantities": [{"quantity": "the reaction's enthalpy at 298 K, in kJ/mol", "methods_and_checks": ["Single points in def2-TZVPD in PySCF, on ωB97X-D3(BJ) structures (or in a few cases ωB97X-V's) that the learned potential OrbMol-v2 proposed, with harmonic thermal terms. Each is one reaction of free molecules in the gas, which was listed by rule, and the pair may react faster in another way. Against measurements on small molecules, ωB97M-V missed three of our five marks. Its reaction enthalpies are off by 7 kJ/mol on average (8%) in 27 cases with no transition metal, which passed, and by 20 (24%) in 14 with one, which missed. Its 16 rates of abstraction are off threefold on average, which passed. Its 12 other rates are off twentyfold, and their changes between like cases by 106%, which missed. The worst are its only two of transition metals: Ti(NMe2)4 with NH3 is ten million times too slow, for no known reason, and Fe(CO)4 with H2, which changes spin, 20,000 times too fast. Its 20 activation energies are off by 7 kJ/mol (42%), which missed. In that order CCSD(T), which lacks that Ti case, is off by 6%, 16%, elevenfold, eightfold and 21%. Four more cases have no calculated rate. Nearly all the rates are of silanes and germanes, and none is of Mo, W, Ru, Rh or Ir, nor of an exchange between centres, a silylation, an addition to an oxo or a transfer of O."], "members": [{"member": "GaH(C2H5)2 + AlH3 → GaH2(C2H5) + AlH2(C2H5)", "ωB97M-V": -9.3, "PW6B95-D3(BJ)": -9.3, "PBE0-D3(BJ)": -9.5, "r²SCAN-D4": -10.0}, {"member": "GaH(C2H5)2 + BH3 → GaH2(C2H5) + BH2CH2CH3", "ωB97M-V": -30.9, "PW6B95-D3(BJ)": -31.1, "PBE0-D3(BJ)": -32.9, "r²SCAN-D4": -32.5}, {"member": "GaH(C2H5)2 + H2 → GaH2(C2H5) + C2H6", "ωB97M-V": -31.1, "PW6B95-D3(BJ)": -32.5, "PBE0-D3(BJ)": -31.5, "r²SCAN-D4": -28.4}, {"member": "GaH(C2H5)2 + SiH4 → GaH2(C2H5) + SiH3CH2CH3", "ωB97M-V": -12.7, "PW6B95-D3(BJ)": -11.5, "PBE0-D3(BJ)": -12.8, "r²SCAN-D4": -11.6}], "agreement": {"margin": 4.0, "all methods": {"on_each_member's_sign": {"agree": 4, "disagree": 0}, "on_each_pair's_order": {"agree": 4, "disagree": 0, "too_close_to_tell": 2}}, "PW6B95-D3(BJ) against ωB97M-V": {"on_each_member's_sign": {"agree": 4, "disagree": 0}, "on_each_pair's_order": {"agree": 4, "disagree": 0, "too_close_to_tell": 2}, "mean_difference": -0.1, "mean_absolute_difference_as_percent_of_the_mean_size": 3.3, "mean_absolute_difference_in_changes_between_members_as_percent_of_their_mean_size": 9.6}, "PBE0-D3(BJ) against ωB97M-V": {"on_each_member's_sign": {"agree": 4, "disagree": 0}, "on_each_pair's_order": {"agree": 4, "disagree": 0, "too_close_to_tell": 2}, "mean_difference": -0.675, "mean_absolute_difference_as_percent_of_the_mean_size": 3.2, "mean_absolute_difference_in_changes_between_members_as_percent_of_their_mean_size": 7.1}, "r²SCAN-D4 against ωB97M-V": {"on_each_member's_sign": {"agree": 4, "disagree": 0}, "on_each_pair's_order": {"agree": 4, "disagree": 0, "too_close_to_tell": 2}, "mean_difference": 0.375, "mean_absolute_difference_as_percent_of_the_mean_size": 7.3, "mean_absolute_difference_in_changes_between_members_as_percent_of_their_mean_size": 17.6}}}, {"quantity": "the enthalpy of the fastest path's highest saddle over the free reactants at 298 K, in kJ/mol", "methods_and_checks": ["Single points in def2-TZVPD in PySCF, on ωB97X-D3(BJ) structures (or in a few cases ωB97X-V's) that the learned potential OrbMol-v2 proposed, with harmonic thermal terms. Each is one reaction of free molecules in the gas, which was listed by rule, and the pair may react faster in another way. Against measurements on small molecules, ωB97M-V missed three of our five marks. Its reaction enthalpies are off by 7 kJ/mol on average (8%) in 27 cases with no transition metal, which passed, and by 20 (24%) in 14 with one, which missed. Its 16 rates of abstraction are off threefold on average, which passed. Its 12 other rates are off twentyfold, and their changes between like cases by 106%, which missed. The worst are its only two of transition metals: Ti(NMe2)4 with NH3 is ten million times too slow, for no known reason, and Fe(CO)4 with H2, which changes spin, 20,000 times too fast. Its 20 activation energies are off by 7 kJ/mol (42%), which missed. In that order CCSD(T), which lacks that Ti case, is off by 6%, 16%, elevenfold, eightfold and 21%. Four more cases have no calculated rate. Nearly all the rates are of silanes and germanes, and none is of Mo, W, Ru, Rh or Ir, nor of an exchange between centres, a silylation, an addition to an oxo or a transfer of O."], "members": [{"member": "GaH(C2H5)2 + H2 → GaH2(C2H5) + C2H6", "ωB97M-V": 126.7, "PW6B95-D3(BJ)": 123.5, "PBE0-D3(BJ)": 109.5, "r²SCAN-D4": 104.8}, {"member": "GaH(C2H5)2 + SiH4 → GaH2(C2H5) + SiH3CH2CH3", "ωB97M-V": 108.4, "PW6B95-D3(BJ)": 98.6, "PBE0-D3(BJ)": 94.0, "r²SCAN-D4": 92.8}], "agreement": {"margin": 4.0, "all methods": {"on_each_member's_sign": {"agree": 2, "disagree": 0}, "on_each_pair's_order": {"agree": 1, "disagree": 0}}, "PW6B95-D3(BJ) against ωB97M-V": {"on_each_member's_sign": {"agree": 2, "disagree": 0}, "on_each_pair's_order": {"agree": 1, "disagree": 0}, "mean_difference": -6.5, "mean_absolute_difference_as_percent_of_the_mean_size": 5.5, "mean_absolute_difference_in_changes_between_members_as_percent_of_their_mean_size": 36.1}, "PBE0-D3(BJ) against ωB97M-V": {"on_each_member's_sign": {"agree": 2, "disagree": 0}, "on_each_pair's_order": {"agree": 1, "disagree": 0}, "mean_difference": -15.8, "mean_absolute_difference_as_percent_of_the_mean_size": 13.4, "mean_absolute_difference_in_changes_between_members_as_percent_of_their_mean_size": 15.3}, "r²SCAN-D4 against ωB97M-V": {"on_each_member's_sign": {"agree": 2, "disagree": 0}, "on_each_pair's_order": {"agree": 1, "disagree": 0}, "mean_difference": -18.8, "mean_absolute_difference_as_percent_of_the_mean_size": 16.0, "mean_absolute_difference_in_changes_between_members_as_percent_of_their_mean_size": 34.4}}}]}